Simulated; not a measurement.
{"formula": "Fr4TeSe", "space_group": "P4/mmm", "property": "band gap", "method": {"name": "HSE06, without phonons or spin–orbit coupling, but for the values that name the coupling", "program": "dft", "known_error": "In our tests on 150 semiconductors to which it gave 1 to 4 eV, HSE06 missed the measured gap by 0.3 eV on average, and was up to about 1 eV too narrow in ionic ones."}, "notes": ["The change that spin–orbit coupling makes to the gap is from HSE06 made self-consistent with it.", "In our tests on 16 gaps under 4 eV, HSE06 with the coupling was 0.2 eV narrower than measured on average, and it can be 1 eV narrower in an ionic crystal.", "The remaining notes are on the crystal's structure and ground state.", "Nearly all the compounds of Fr from which the hull is built are copies of like elements' compounds, so a missing competing phase is likelier than usual."], "values": {"band_gap_eV": 2.09, "gap_type": "direct", "valence_top_at": "Γ", "conduction_bottom_at": "Γ", "least_direct_gap_eV": 2.09, "band_gap_with_spin_orbit_eV": 2.01, "least_direct_gap_with_spin_orbit_eV": 2.01}, "structure": {"cell": {"a": 6.161, "c": 8.822}, "sites": [["Fr", "4i", 0, 0.5, 0.2629], ["Te", "1a", 0, 0, 0], ["Se", "1d", 0.5, 0.5, 0.5]], "relaxed_in": "r²SCAN+rVV10", "starting_structure": "a guess, made by putting other elements into another crystal's structure, with its cell estimated from like compounds, by learned potentials and a fit to DFT's volumes"}, "ground_state": {"method": "r²SCAN+rVV10", "program": "dft", "energy_above_hull_meV_per_atom": 28, "band_gap_eV": 1.52, "band_gap_with_spin_orbit_eV": 1.5, "magnetic_order": "none"}, "notes_on_the_results": {"notes": ["The valence bands are as high at M, to within 0.01 eV."]}, "run_times": {"this_property": ["HSE06 single point with band energies, 2 runs (6 atoms, bands at 1 k-point): 15 s (18 k-points) and 21 s (32 k-points) on 16 vCPUs (Intel Xeon).", "HSE06+SOC single point with band energies (6 atoms, 18 k-points, bands at 1 k-point): 11 min on 32 vCPUs (Intel Xeon).", "Together these used 6.1 vCPU-hours."]}}